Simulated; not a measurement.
{"material": "P6₃/mmc Zr(0001) on R-3c FeBO₃(0001)", "family": "metals on semiconductors and insulators", "design": {"substrate": "FeBO3", "film": "Zr", "fit": 1}, "method": "One abrupt interface between two stoichiometric slabs in vacuum, at 0 K, with the film strained to the substrate. Indices are on the axes of each space group's standard setting. Each crystal was relaxed beforehand in r²SCAN+rVV10 in VASP. The learned potential PET-MAD ranked its faces and endings, and with D3 chose the arrangement, and but for magnetic metals and some other magnets set the film's thinning and inner displacements and each slab's far face, which DFT holds as they are. r²SCAN+rVV10 in our DFT code (PAW, 480 eV, dipole correction) relaxed up to 6 Å on each side of the interface, and the same atoms of each slab alone, for up to three pairs of endings. The values are those of the pair with the highest work of separation less the cost of its two cuts, which is the potential's less what the bare slabs gain in DFT. Band edges are those of the unstrained bulk crystals in HSE06, plus any spin–orbit shift from r²SCAN in VASP, lined up by the atoms' potentials in each slab's middle, and followed to the interface along any field there.", "check_against_measurements": {"summary": "The barriers were compared with published measurements on 249 pairs, whatever face was measured and with a pair's two barriers related by its measured gap, and were 0.45 eV off for electrons and 0.53 for holes (root mean square), with the largest misses on wide gaps. Their differences between two substrates under one metal beat predicting none, though for electrons only narrowly without the gaps of over 5 eV, but those between two metals on one substrate didn't: they were 0.44 eV off against 0.38, though 70% of those measured at 0.2 eV or more had the right sign. The works were compared with those of 62 pairs, mostly from liquid drops on ceramics or glass and then raised by 28% (the median by which the solid metals' calculated surface energies exceed their liquids' measured surface tensions), and were 0.76 J/m² too high on average, most of all on nitrides, SiC and diamond, and their differences were worse than predicting none (1.04 against 0.54 J/m²). The dipole is unchecked. Where two metals' barriers were calculated to differ by 0.65 eV or more, the measured difference was typically a third of that, so a ranking of metals is the calculation's, and may not hold in real contacts. The 25 electron barriers that were calculated at 0.6 eV or less, with 1.5 eV or more for holes, were 0.5 eV too low on average. About a fifth of the library was added after this comparison: most of its magnets, ordered alloys and semimetals, every crystal of over 24 atoms, and those with Pr, Nd or a noble gas. Eleven electron barriers with those metals, seven of them Cr's, were then 0.77 eV off, or 0.43 without Cr on BN, which was 2.2 eV too low. Three more were stopped unfinished.", "properties": {"electron barrier": {"bar": "missed, with an error in a change of substrate of 0.63 eV, against a bar of 0.40 and 1.31 for predicting no change", "least_change_taken_as_resolved": "0.65 eV"}, "hole barrier": {"bar": "missed, with an error in a change of substrate of 0.80 eV, against a bar of 0.40 and 1.71 for predicting no change", "least_change_taken_as_resolved": "0.8 eV"}}, "failed": {"a barrier's change between two metals on one substrate": "an error of 0.44 eV, against a bar of 0.40 and 0.38 for predicting no change", "work of separation": "an error in a change of 1.04 J/m², against a bar of 0.45 and 0.54 for predicting no change"}}, "known_limit": "Against measurements of liquid metals on crystals with a gap, this method's works of separation did worse than predicting no change. They are those of ideal, clean faces, and can be many times the measured ones, above all on diamond, SiC and nitrides. Our DFT code often warns that a k-mesh, which is shifted off Γ, lacks the crystal's symmetry. For 107 bulk crystals with that warning, the HSE06 gaps were within 0.1 eV of VASP's. Its effect on the slabs is untested.", "warnings": ["HSE06 can miss a magnet's gap by over 1 eV. It makes those of iron(III)'s and chromium(III)'s oxides too wide, and those of manganese(II)'s compounds too narrow.", "Nothing tests how far the two crystals would react in time, or whether this interface could be grown. Other faces, endings or oxygen contents can give very different values."], "caution": "Some of these results are doubtful; see the notes after them.", "substrate": {"formula": "FeBO3", "space_group": "R-3c", "lattice_lengths_A": [4.614, 4.614, 14.378], "face": "(0001)", "cells_in_the_ending": 2, "outer_planes_before_relaxing": "BO₃, Fe₂ at 1.2 Å, B₂O₆ at 2.4 Å", "on_the_relaxed_bare_face": "each element's outermost atom lies at a depth of 0.0 Å for B, 0.0 Å for O and 1.1 Å for Fe", "space_group_note": "The group is that without the spins. The cell was relaxed in a magnetic order of lower symmetry.", "hse06_gap_eV": 3.73, "r2scan_rvv10_gap_without_spin_orbit_coupling_eV": 1.78, "spin_orbit_coupling_included": false, "bare_ionisation_energy_eV": 9.03, "bare_electron_affinity_eV": 5.3}, "film": {"formula": "Zr", "space_group": "P6_3/mmc", "lattice_lengths_A": [3.236, 3.236, 5.14], "face": "(0001)", "cells_in_the_ending": 1, "outer_planes_before_relaxing": "Zr, Zr at 2.6 Å", "note": "The lattice lengths are the unstrained crystal's, and the bare levels the strained film's.", "bare_work_function_eV": 4.2}, "fit": "9 cells of Zr(0001) on 4 of FeBO₃(0001), with [1-210] along [1-210], in 73.7 Å² and 205 atoms; the film is strained by −5.0% and −5.0% in the plane and +3.9% along its normal", "values": {"electron_barrier_eV": 0.98, "hole_barrier_eV": 2.75, "work_of_separation_J_per_m2": 2.87, "shortest_distance_across_A": 2.15, "interface_dipole_eV": -2.08}, "standard_errors": {}, "definitions": {"electron_barrier_eV": "The substrate's conduction edge less the Fermi level.", "hole_barrier_eV": "The Fermi level less the substrate's valence edge.", "work_of_separation_J_per_m2": "The energy to part the interface into two relaxed slabs, with the film still strained.", "shortest_distance_across_A": "The shortest distance between an atom of the substrate and one of the film.", "interface_dipole_eV": "How far joining raises the film's levels against the substrate's, from where a common vacuum level puts them."}, "search": ["the learned potential PET-MAD, with D3's dispersion, relaxed 32 placings, and has a work of separation of 2.75 J/m² for this one", "FeBO₃(0001) is made neutral by a partly filled outer plane, and ends, before relaxing and in 2 cells of its face, in BO₃, Fe₂ at 1.2 Å, B₂O₆ at 2.4 Å", "Zr ends, before relaxing and in one cell of its face, in Zr, Zr at 2.6 Å", "the potential has no spin, and was given Ga in place of Fe"], "other_endings": [], "bonding": "shortest distance across 2.15 Å (Zr–O, the film's atom first); contacts within 1.17 times their covalent radii and 0.7 Å of both atoms' shortest: Zr–O 20.3 per nm² at 2.15–2.80 Å, Zr–B 8.1 per nm² at 2.41–2.81 Å, Zr–Fe 1.4 per nm² at 2.87 Å", "magnetism": ["bulk FeBO₃ is antiferromagnetic, with 4.1 µB on Fe, which came lowest from 6 collinear starts in VASP's r²SCAN before it was relaxed, by 56 meV for each magnetic atom; longer and non-collinear orders weren't tried, and the real crystal's may differ", "in our DFT code's spheres, which differ from VASP's, its magnetic atoms nearest the interface have 3.3 to 3.4 µB on Fe, against 3.6 µB on Fe at the bare face; inside the slab they have 3.9 µB on Fe", "FeBO₃'s cells are counted as magnetic ones, and its slab's moments needn't cancel", "with spins started as in the bulk, the joined cell has 8.4 µB, and its parts 0.0"], "moments_of_the_structures_atoms_bohr_magnetons": [0.01, 0.23, 0.17, 0.19, 3.54, 3.6, 0.0, 0.04, 0.03, 0.03, 0.0, -0.06, 0.01, -0.04, -3.85, -3.84, -0.0, 0.02, 0.0, 0.01, 0.0, -0.0, -0.01, 0.0, 3.9, 3.89, 0.0, -0.0, -0.0, -0.0, -0.0, -0.0, 0.0, -0.0, -3.92, -3.92, -0.0, 0.0, 0.0, 0.0, -0.0, 0.0, 0.0, 0.0, 3.92, 3.92, 0.0, -0.0, -0.0, -0.0, 0.0, -0.0, -0.0, 0.0, -3.91, -3.89, 0.0, 0.01, 0.01, 0.0, 0.0, -0.0, 0.0, 0.01, 3.82, 3.88, 0.0, -0.0, -0.01, -0.0, -0.0, 0.03, 0.01, 0.02, -3.36, -3.28, -0.02, -0.01, 0.0, 0.0, 0.01, 0.23, 0.17, 0.19, 3.54, 3.6, 0.0, 0.04, 0.03, 0.03, 0.0, -0.06, 0.01, -0.04, -3.85, -3.84, -0.0, 0.02, 0.0, 0.01, 0.0, -0.0, -0.01, 0.0, 3.9, 3.89, 0.0, -0.0, -0.0, -0.0, -0.0, -0.0, 0.0, -0.0, -3.92, -3.92, -0.0, 0.0, 0.0, 0.0, -0.0, 0.0, 0.0, 0.0, 3.92, 3.92, 0.0, -0.0, -0.0, -0.0, 0.0, -0.0, -0.0, -0.0, -3.91, -3.9, 0.0, 0.0, 0.01, -0.0, 0.0, 0.0, 0.0, 0.0, 3.8, 3.81, -0.0, -0.02, -0.01, -0.01, -0.0, 0.0, 0.01, -0.01, -3.36, -3.32, -0.0, -0.03, 0.0, -0.03, 0.27, -0.05, -0.03, 0.02, 0.08, 0.3, -0.03, -0.02, 0.03, -0.01, 0.29, -0.01, -0.01, -0.01, 0.04, 0.18, -0.03, -0.02, 0.05, -0.01, 0.31, -0.04, -0.0, 0.02, -0.0, 0.29, -0.03, -0.02, 0.02, 0.05, 0.12, -0.01, -0.05, 0.02, 0.14, 0.27, -0.02, -0.03, 0.02, 0.03, 0.16, -0.03, -0.02, 0.04, 0.01], "structure": {"cell_A": [[-9.228, 0.0, 0.0], [4.614, -7.992, 0.0], [0.0, 0.0, 44.8]], "symbols": "B O O O Fe Fe B O O O B O O O Fe Fe B O O O B O O O Fe Fe B O O O B O O O Fe Fe B O O O B O O O Fe Fe B O O O B O O O Fe Fe B O O O B O O O Fe Fe B O O O B O O O Fe Fe O O B O B O O O Fe Fe B O O O B O O O Fe Fe B O O O B O O O Fe Fe B O O O B O O O Fe Fe B O O O B O O O Fe Fe B O O O B O O O Fe Fe B O O O B O O O Fe Fe B O O O B O O O Fe Fe O O B O Zr Zr Zr Zr Zr Zr Zr Zr Zr Zr Zr Zr Zr Zr Zr Zr Zr Zr Zr Zr Zr Zr Zr Zr Zr Zr Zr Zr Zr Zr Zr Zr Zr Zr Zr Zr Zr Zr Zr Zr Zr Zr Zr Zr Zr", "substrate_atoms": 160, "positions_from_the_learned_potential_A": [[-0.07, -0.12, 6.75], [0.84, -4.33, 6.74], [-4.1, -6.88, 6.76], [-6.21, -5.22, 6.81], [0.12, -5.19, 8.12], [-4.76, -5.55, 7.84], [-2.34, -6.63, 8.86], [-0.79, -3.8, 9.02], [-3.24, -2.63, 8.74], [-0.66, -1.46, 9.22], [-0.02, -2.66, 9.14], [-5.26, -3.83, 9.08], [1.34, -2.73, 9.18], [-3.02, -5.42, 8.87], [-2.37, -4.02, 10.17], [-4.54, -7.97, 10.27], [-4.6, -5.32, 11.41], [0.68, -4.14, 11.41], [-5.97, -5.31, 11.43], [-1.65, -2.55, 11.38], [-0.01, -5.33, 11.39], [-3.91, -4.12, 11.37], [-1.4, -5.35, 11.31], [-3.9, -6.5, 11.4], [0.0, -2.66, 12.55], [-2.31, -6.66, 12.55], [-2.31, -4.0, 13.75], [-0.69, -1.19, 13.75], [-0.93, -4.0, 13.75], [-5.3, -6.8, 13.75], [-4.61, -7.99, 13.75], [-3.0, -5.19, 13.75], [-5.54, -4.0, 13.75], [-3.0, -2.8, 13.75], [0.0, -5.33, 14.95], [-4.61, -5.33, 14.95], [-2.31, -6.66, 16.15], [0.69, -1.47, 16.15], [-3.69, -6.66, 16.15], [0.69, -3.86, 16.15], [0.0, -2.66, 16.15], [-1.62, -5.47, 16.15], [-1.38, -2.66, 16.15], [-3.92, -3.86, 16.15], [-4.61, -7.99, 17.35], [-2.31, -4.0, 17.35], [0.0, -5.33, 18.55], [-5.3, -6.52, 18.55], [-0.93, -1.33, 18.55], [-5.3, -4.13, 18.55], [-4.61, -5.33, 18.55], [-3.0, -2.53, 18.55], [-3.24, -5.33, 18.55], [-0.69, -4.13, 18.55], [0.0, -2.66, 19.74], [-2.31, -6.66, 19.74], [-2.31, -4.0, 20.91], [-3.91, -6.8, 20.97], [-3.69, -3.99, 20.95], [2.99, -5.2, 20.98], [4.61, -7.99, 20.9], [-1.62, -2.81, 20.93], [0.94, -4.0, 20.96], [-1.64, -5.2, 20.95], [-4.59, -5.33, 22.05], [-0.02, -5.34, 22.05], [-0.02, -2.65, 23.19], [-5.27, -3.86, 23.25], [1.37, -2.57, 23.22], [-3.03, -5.48, 23.35], [-2.29, -6.63, 23.34], [-0.63, -3.86, 23.29], [-3.23, -2.63, 23.34], [-0.73, -1.47, 23.09], [-6.93, -3.97, 24.12], [-2.27, -3.99, 24.46], [-5.26, -4.47, 25.77], [-4.2, -6.79, 25.78], [-5.28, -5.86, 25.97], [2.67, -6.45, 26.11], [2.24, -4.11, 6.75], [-1.47, -0.33, 6.74], [-6.41, -2.88, 6.76], [-8.52, -1.22, 6.81], [-2.19, -1.2, 8.12], [-7.07, -1.56, 7.84], [-4.64, -2.64, 8.86], [1.52, -7.79, 9.02], [-0.93, -6.63, 8.74], [1.64, -5.45, 9.22], [2.29, -6.65, 9.14], [-2.95, -7.83, 9.08], [3.65, -6.72, 9.18], [-5.32, -1.42, 8.87], [-4.68, -0.03, 10.17], [-6.85, -3.97, 10.27], [-6.91, -1.32, 11.41], [-1.63, -0.14, 11.41], [-8.28, -1.32, 11.43], [0.66, -6.54, 11.38], [-2.32, -1.34, 11.39], [-6.22, -0.13, 11.37], [-3.71, -1.36, 11.31], [-6.21, -2.51, 11.4], [2.31, -6.66, 12.55], [-4.61, -2.66, 12.55], [0.0, -7.99, 13.75], [1.62, -5.19, 13.75], [1.38, -7.99, 13.75], [-7.61, -2.8, 13.75], [-6.92, -4.0, 13.75], [-5.3, -1.19, 13.75], [-3.24, -7.99, 13.75], [-0.69, -6.8, 13.75], [-2.31, -1.33, 14.95], [-6.92, -1.33, 14.95], [-4.61, -2.66, 16.15], [3.0, -5.47, 16.15], [-5.99, -2.66, 16.15], [3.0, -7.85, 16.15], [2.31, -6.66, 16.15], [-3.92, -1.47, 16.15], [0.93, -6.66, 16.15], [-1.62, -7.85, 16.15], [-6.92, -4.0, 17.35], [0.0, -7.99, 17.35], [-2.31, -1.33, 18.55], [-7.61, -2.53, 18.55], [1.38, -5.33, 18.55], [-7.61, -0.14, 18.55], [-6.92, -1.33, 18.55], [-0.69, -6.52, 18.55], [-5.54, -1.33, 18.55], [-3.0, -0.14, 18.55], [2.31, -6.66, 19.74], [-4.61, -2.66, 19.74], [0.0, -7.99, 20.94], [-6.22, -2.81, 20.93], [-1.38, -7.97, 20.96], [-8.53, -1.18, 20.9], [-6.92, -4.0, 20.92], [0.71, -6.81, 20.99], [3.23, -7.97, 20.94], [-3.95, -1.2, 20.97], [-6.91, -1.31, 22.01], [-2.33, -1.34, 22.02], [2.29, -6.71, 23.36], [-2.9, -7.88, 23.39], [3.68, -6.64, 23.39], [-5.35, -1.5, 23.35], [-4.59, -2.64, 23.3], [1.65, -7.91, 23.35], [-0.92, -6.6, 23.32], [1.57, -5.53, 23.38], [-9.18, -0.07, 24.21], [-4.64, -0.01, 24.46], [-7.13, -1.55, 26.44], [1.27, -3.7, 25.68], [0.93, -2.33, 26.07], [-0.09, -1.56, 25.41], [-1.89, -7.29, 38.06], [-6.42, -1.02, 35.55], [-1.79, -7.22, 32.87], [-6.15, -0.93, 30.17], [-2.17, -7.38, 27.18], [-8.04, -1.96, 38.06], [1.27, -3.68, 35.55], [-7.94, -1.9, 32.87], [1.26, -3.81, 30.39], [1.02, -1.81, 28.42], [-0.35, -4.62, 38.06], [-0.26, -6.35, 35.55], [-0.25, -4.56, 32.87], [-0.3, -6.33, 29.75], [-0.35, -4.57, 27.07], [-4.97, -7.29, 38.06], [-0.26, -1.02, 35.55], [-4.87, -7.22, 32.87], [-0.41, -0.96, 30.55], [3.99, -7.35, 27.88], [-1.89, -1.96, 38.06], [-1.8, -3.68, 35.55], [-1.79, -1.9, 32.87], [-1.73, -3.69, 29.9], [-1.65, -2.03, 26.95], [-3.43, -4.62, 38.06], [-3.34, -6.35, 35.55], [-3.33, -4.56, 32.87], [-3.32, -6.45, 30.01], [-3.44, -4.54, 27.31], [1.19, -7.29, 38.06], [-3.34, -1.02, 35.55], [1.28, -7.22, 32.87], [-3.2, -1.12, 29.7], [0.97, -7.39, 27.11], [-4.97, -1.96, 38.06], [-4.88, -3.68, 35.55], [-4.87, -1.9, 32.87], [-4.9, -3.69, 30.03], [-5.1, -1.98, 27.32], [-6.5, -4.62, 38.06], [2.81, -6.35, 35.55], [-6.41, -4.56, 32.87], [2.71, -6.33, 30.31], [2.55, -4.66, 27.62]], "relaxed_positions_A": [[-0.07, -0.12, 6.75], [0.84, -4.33, 6.74], [-4.1, -6.88, 6.76], [-6.21, -5.22, 6.81], [0.12, -5.19, 8.12], [-4.76, -5.55, 7.84], [-2.34, -6.63, 8.86], [-0.79, -3.8, 9.02], [-3.24, -2.63, 8.74], [-0.66, -1.46, 9.22], [-0.02, -2.66, 9.14], [-5.26, -3.83, 9.08], [1.34, -2.73, 9.18], [-3.02, -5.42, 8.87], [-2.37, -4.02, 10.17], [-4.54, -7.97, 10.27], [-4.6, -5.32, 11.41], [0.68, -4.14, 11.41], [-5.97, -5.31, 11.43], [-1.65, -2.55, 11.38], [-0.01, -5.33, 11.39], [-3.91, -4.12, 11.37], [-1.4, -5.35, 11.31], [-3.9, -6.5, 11.4], [0.0, -2.66, 12.55], [-2.31, -6.66, 12.55], [-2.31, -4.0, 13.75], [-0.69, -1.19, 13.75], [-0.93, -4.0, 13.75], [-5.3, -6.8, 13.75], [-4.61, -7.99, 13.75], [-3.0, -5.19, 13.75], [-5.54, -4.0, 13.75], [-3.0, -2.8, 13.75], [0.0, -5.33, 14.95], [-4.61, -5.33, 14.95], [-2.31, -6.66, 16.15], [0.69, -1.47, 16.15], [-3.69, -6.66, 16.15], [0.69, -3.86, 16.15], [0.0, -2.66, 16.15], [-1.62, -5.47, 16.15], [-1.38, -2.66, 16.15], [-3.92, -3.86, 16.15], [-4.61, -7.99, 17.35], [-2.31, -4.0, 17.35], [0.0, -5.33, 18.55], [-5.3, -6.52, 18.55], [-0.93, -1.33, 18.55], [-5.3, -4.13, 18.55], [-4.61, -5.33, 18.55], [-3.0, -2.53, 18.55], [-3.24, -5.33, 18.55], [-0.69, -4.13, 18.55], [0.0, -2.66, 19.74], [-2.31, -6.66, 19.74], [-2.3, -4.0, 20.93], [-3.92, -6.81, 20.98], [-3.68, -3.99, 20.95], [2.99, -5.2, 20.96], [4.61, -8.0, 20.92], [-1.62, -2.82, 20.92], [0.93, -3.99, 20.96], [-1.63, -5.2, 20.97], [-4.58, -5.34, 22.1], [-0.01, -5.34, 22.12], [-0.03, -2.68, 23.22], [-5.22, -3.87, 23.27], [1.34, -2.56, 23.28], [-3.03, -5.5, 23.45], [-2.28, -6.64, 23.41], [-0.63, -3.89, 23.38], [-3.21, -2.61, 23.44], [-0.75, -1.52, 23.11], [-6.89, -3.96, 24.18], [-2.3, -4.01, 24.51], [-5.17, -4.39, 25.92], [-4.08, -6.59, 25.99], [-5.22, -5.78, 25.86], [2.77, -6.37, 26.12], [2.24, -4.11, 6.75], [-1.47, -0.33, 6.74], [-6.41, -2.88, 6.76], [-8.52, -1.22, 6.81], [-2.19, -1.2, 8.12], [-7.07, -1.56, 7.84], [-4.64, -2.64, 8.86], [1.52, -7.79, 9.02], [-0.93, -6.63, 8.74], [1.64, -5.45, 9.22], [2.29, -6.65, 9.14], [-2.95, -7.83, 9.08], [3.65, -6.72, 9.18], [-5.32, -1.42, 8.87], [-4.68, -0.03, 10.17], [-6.85, -3.97, 10.27], [-6.91, -1.32, 11.41], [-1.63, -0.14, 11.41], [-8.28, -1.32, 11.43], [0.66, -6.54, 11.38], [-2.32, -1.34, 11.39], [-6.22, -0.13, 11.37], [-3.71, -1.36, 11.31], [-6.21, -2.51, 11.4], [2.31, -6.66, 12.55], [-4.61, -2.66, 12.55], [0.0, -7.99, 13.75], [1.62, -5.19, 13.75], [1.38, -7.99, 13.75], [-7.61, -2.8, 13.75], [-6.92, -4.0, 13.75], [-5.3, -1.19, 13.75], [-3.24, -7.99, 13.75], [-0.69, -6.8, 13.75], [-2.31, -1.33, 14.95], [-6.92, -1.33, 14.95], [-4.61, -2.66, 16.15], [3.0, -5.47, 16.15], [-5.99, -2.66, 16.15], [3.0, -7.85, 16.15], [2.31, -6.66, 16.15], [-3.92, -1.47, 16.15], [0.93, -6.66, 16.15], [-1.62, -7.85, 16.15], [-6.92, -4.0, 17.35], [0.0, -7.99, 17.35], [-2.31, -1.33, 18.55], [-7.61, -2.53, 18.55], [1.38, -5.33, 18.55], [-7.61, -0.14, 18.55], [-6.92, -1.33, 18.55], [-0.69, -6.52, 18.55], [-5.54, -1.33, 18.55], [-3.0, -0.14, 18.55], [2.31, -6.66, 19.74], [-4.61, -2.66, 19.74], [0.0, -7.98, 20.95], [-6.23, -2.81, 20.94], [-1.37, -7.96, 20.97], [-8.53, -1.18, 20.9], [-6.92, -4.0, 20.93], [0.71, -6.81, 20.97], [3.23, -7.98, 20.95], [-3.96, -1.2, 20.97], [-6.89, -1.31, 22.09], [-2.35, -1.34, 22.09], [2.3, -6.7, 23.41], [-2.88, -7.87, 23.44], [3.67, -6.6, 23.47], [-5.34, -1.54, 23.47], [-4.57, -2.67, 23.38], [1.66, -7.91, 23.46], [-0.91, -6.58, 23.42], [1.57, -5.54, 23.38], [-9.22, -0.13, 24.24], [-4.66, 0.01, 24.49], [-7.13, -1.58, 26.45], [1.19, -3.72, 25.82], [0.94, -2.33, 26.08], [-0.15, -1.56, 25.59], [-1.93, -7.29, 38.09], [-6.46, -1.03, 35.58], [-1.83, -7.23, 32.9], [-6.23, -0.94, 30.22], [-2.12, -7.37, 27.09], [-8.08, -1.97, 38.09], [1.23, -3.69, 35.58], [-7.98, -1.9, 32.9], [1.24, -3.86, 30.33], [1.08, -1.77, 28.43], [-0.39, -4.63, 38.09], [-0.3, -6.36, 35.58], [-0.29, -4.57, 32.9], [-0.37, -6.35, 29.74], [-0.38, -4.58, 27.06], [-5.01, -7.29, 38.09], [-0.3, -1.03, 35.58], [-4.91, -7.23, 32.9], [-0.44, -0.95, 30.52], [4.03, -7.38, 27.82], [-1.93, -1.97, 38.09], [-1.84, -3.69, 35.58], [-1.83, -1.9, 32.9], [-1.74, -3.66, 29.96], [-1.7, -2.02, 27.0], [-3.47, -4.63, 38.09], [-3.38, -6.36, 35.58], [-3.37, -4.57, 32.9], [-3.34, -6.43, 29.99], [-3.43, -4.56, 27.39], [1.15, -7.29, 38.09], [-3.38, -1.03, 35.58], [1.24, -7.23, 32.9], [-3.29, -1.13, 29.8], [1.06, -7.41, 27.08], [-5.01, -1.97, 38.09], [-4.92, -3.69, 35.58], [-4.91, -1.9, 32.9], [-4.94, -3.69, 30.02], [-5.1, -1.98, 27.34], [-6.54, -4.63, 38.09], [2.77, -6.36, 35.58], [-6.45, -4.57, 32.9], [2.67, -6.35, 30.26], [2.53, -4.72, 27.64]], "largest_force_eV_per_A": 0.307}, "notes_on_the_results": {"warnings": ["Alone, the slab of FeBO₃ has states deep in its gap, as a face that isn't fully reconstructed does. Its bare levels, the dipole and the work may therefore be far from a real surface's, and so may the line-up where the crystals hardly bond.", "The joined cell has rearranged, moving an atom of O in FeBO₃ by 2.2 Å, and another search could end elsewhere.", "In the joined cell, through much of the slab of Zr, some distances between neighbours have changed by about 0.4 Å beyond any strain, so it may no longer have the structure that is named.", "Relaxation hadn't settled in the joined cell (0.31 eV/Å)."]}, "run_times": ["structure search with the learned potential PET-MAD and D3 (205 atoms): 717 s on 16 vCPUs (Intel Xeon).", "r²SCAN+rVV10 potentials and edges of a bulk crystal in our DFT code (10 atoms): 12 s on 16 vCPUs (AMD EPYC).", "HSE06 band edges of a bulk crystal in our DFT code (10 atoms): 19 s on 16 vCPUs (AMD EPYC).", "r²SCAN+rVV10 relaxation of a slab in our DFT code, 4 runs (45 to 205 atoms): 202 to 5,391 s each on 16 vCPUs (Intel Xeon).", "r²SCAN+rVV10 single point of a slab in our DFT code, 2 runs (160 to 205 atoms): 175 to 2,401 s each on 60 vCPUs (Intel Xeon).", "r²SCAN+rVV10 single point of a slab in our DFT code (45 atoms): 58 s on 16 vCPUs (Intel Xeon)."]}